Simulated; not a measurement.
{"series": "Reactions of Nb(CH3)3Cl2 in the gas: exchange at Nb–Cl", "what_changes": "the other molecule", "about": "These values are gathered from the members' own records, and the series may have further members that aren't given here. A pair of members is compared in the methods that have both. The methods disagree on it if two put it in opposite orders, each by more than any stated margin, and it's otherwise too close to tell if one is within that margin. Signs are counted likewise. A percentage is null where the mean size is within the margin. Agreement between methods doesn't show that they're right.", "quantities": [{"quantity": "the reaction's enthalpy at 298 K, in kJ/mol", "methods_and_checks": ["Single points in def2-TZVPD in PySCF, on ωB97X-D3(BJ) structures (or in a few cases ωB97X-V's) that the learned potential OrbMol-v2 proposed, with harmonic thermal terms. Each is one reaction of free molecules in the gas, which was listed by rule, and the pair may react faster in another way. Against measurements on small molecules, ωB97M-V missed three of our five marks. Its reaction enthalpies are off by 7 kJ/mol on average (8%) in 27 cases with no transition metal, which passed, and by 20 (24%) in 14 with one, which missed. Its 16 rates of abstraction are off threefold on average, which passed. Its 12 other rates are off twentyfold, and their changes between like cases by 106%, which missed. The worst are its only two of transition metals: Ti(NMe2)4 with NH3 is ten million times too slow, for no known reason, and Fe(CO)4 with H2, which changes spin, 20,000 times too fast. Its 20 activation energies are off by 7 kJ/mol (42%), which missed. In that order CCSD(T), which lacks that Ti case, is off by 6%, 16%, elevenfold, eightfold and 21%. Four more cases have no calculated rate. Nearly all the rates are of silanes and germanes, and none is of Mo, W, Ru, Rh or Ir, nor of an exchange between centres, a silylation, an addition to an oxo or a transfer of O."], "members": [{"member": "Nb(CH3)3Cl2 + Al(CH3)3 → Nb(CH3)4Cl + Al(CH3)2Cl", "note": "Its own record has doubts.", "ωB97M-V": 12.3, "PW6B95-D3(BJ)": 17.8, "PBE0-D3(BJ)": 16.5, "r²SCAN-D4": 19.4}, {"member": "Nb(CH3)3Cl2 + AlH3 → NbH(CH3)3Cl + AlH2Cl", "ωB97M-V": -2.4, "PW6B95-D3(BJ)": 5.0, "PBE0-D3(BJ)": 1.9, "r²SCAN-D4": 6.2}, {"member": "Nb(CH3)3Cl2 + BH3 → NbH(CH3)3Cl + BH2Cl", "note": "Its own record has doubts.", "ωB97M-V": 61.8, "PW6B95-D3(BJ)": 66.7, "PBE0-D3(BJ)": 62.1, "r²SCAN-D4": 70.2}, {"member": "Nb(CH3)3Cl2 + CH3OH → Nb(CH3O)(CH3)3Cl + HCl", "ωB97M-V": -13.8, "PW6B95-D3(BJ)": -10.9, "PBE0-D3(BJ)": -9.2, "r²SCAN-D4": -14.7}, {"member": "Nb(CH3)3Cl2 + HCOOH → Nb(HCOO)(CH3)3Cl + HCl", "ωB97M-V": 10.9, "PW6B95-D3(BJ)": 16.0, "PBE0-D3(BJ)": 22.5, "r²SCAN-D4": 13.3}, {"member": "Nb(CH3)3Cl2 + HI → Nb(CH3)3ClI + HCl", "ωB97M-V": 21.6, "PW6B95-D3(BJ)": 15.8, "PBE0-D3(BJ)": 14.9, "r²SCAN-D4": 21.5}, {"member": "Nb(CH3)3Cl2 + N2H4 → Nb(NH2NH)(CH3)3Cl + HCl", "note": "Its own record has doubts.", "ωB97M-V": 6.9, "PW6B95-D3(BJ)": 9.5, "PBE0-D3(BJ)": 10.8, "r²SCAN-D4": 10.0}, {"member": "Nb(CH3)3Cl2 + Si2H6 → Nb(SiH3)(CH3)3Cl + SiH3Cl", "ωB97M-V": 59.8, "PW6B95-D3(BJ)": 68.7, "PBE0-D3(BJ)": 70.6, "r²SCAN-D4": 80.8}, {"member": "Nb(CH3)3Cl2 + Si2H6 → NbH(CH3)3Cl + SiH3SiH2Cl", "ωB97M-V": 74.9, "PW6B95-D3(BJ)": 83.1, "PBE0-D3(BJ)": 79.3, "r²SCAN-D4": 87.7}, {"member": "Nb(CH3)3Cl2 + SiH3N(CH3)2 → Nb(N(CH3)2)(CH3)3Cl + SiH3Cl", "ωB97M-V": 18.0, "PW6B95-D3(BJ)": 21.1, "PBE0-D3(BJ)": 17.6, "r²SCAN-D4": 19.7}, {"member": "Nb(CH3)3Cl2 + SiH4 → Nb(SiH3)(CH3)3Cl + HCl", "ωB97M-V": 152.6, "PW6B95-D3(BJ)": 155.7, "PBE0-D3(BJ)": 148.5, "r²SCAN-D4": 166.3}, {"member": "Nb(CH3)3Cl2 + Zn(C2H5)2 → Nb(C2H5)(CH3)3Cl + Zn(C2H5)Cl", "note": "Its own record has doubts.", "ωB97M-V": 11.7, "PW6B95-D3(BJ)": 14.8, "PBE0-D3(BJ)": 14.0, "r²SCAN-D4": 19.6}], "agreement": {"margin": 4.0, "all methods": {"on_each_member's_sign": {"agree": 11, "disagree": 0, "too_close_to_tell": 1}, "on_each_pair's_order": {"agree": 52, "disagree": 4, "too_close_to_tell": 10}}, "PW6B95-D3(BJ) against ωB97M-V": {"on_each_member's_sign": {"agree": 11, "disagree": 0, "too_close_to_tell": 1}, "on_each_pair's_order": {"agree": 56, "disagree": 0, "too_close_to_tell": 10}, "mean_difference": 4.08, "mean_absolute_difference_as_percent_of_the_mean_size": 13.6, "mean_absolute_difference_in_changes_between_members_as_percent_of_their_mean_size": 8.3}, "PBE0-D3(BJ) against ωB97M-V": {"on_each_member's_sign": {"agree": 11, "disagree": 0, "too_close_to_tell": 1}, "on_each_pair's_order": {"agree": 53, "disagree": 2, "too_close_to_tell": 11}, "mean_difference": 2.93, "mean_absolute_difference_as_percent_of_the_mean_size": 12.9, "mean_absolute_difference_in_changes_between_members_as_percent_of_their_mean_size": 12.5}, "r²SCAN-D4 against ωB97M-V": {"on_each_member's_sign": {"agree": 11, "disagree": 0, "too_close_to_tell": 1}, "on_each_pair's_order": {"agree": 55, "disagree": 0, "too_close_to_tell": 11}, "mean_difference": 7.14, "mean_absolute_difference_as_percent_of_the_mean_size": 19.6, "mean_absolute_difference_in_changes_between_members_as_percent_of_their_mean_size": 15.4}}}, {"quantity": "the enthalpy of the fastest path's highest saddle over the free reactants at 298 K, in kJ/mol", "methods_and_checks": ["Single points in def2-TZVPD in PySCF, on ωB97X-D3(BJ) structures (or in a few cases ωB97X-V's) that the learned potential OrbMol-v2 proposed, with harmonic thermal terms. Each is one reaction of free molecules in the gas, which was listed by rule, and the pair may react faster in another way. Against measurements on small molecules, ωB97M-V missed three of our five marks. Its reaction enthalpies are off by 7 kJ/mol on average (8%) in 27 cases with no transition metal, which passed, and by 20 (24%) in 14 with one, which missed. Its 16 rates of abstraction are off threefold on average, which passed. Its 12 other rates are off twentyfold, and their changes between like cases by 106%, which missed. The worst are its only two of transition metals: Ti(NMe2)4 with NH3 is ten million times too slow, for no known reason, and Fe(CO)4 with H2, which changes spin, 20,000 times too fast. Its 20 activation energies are off by 7 kJ/mol (42%), which missed. In that order CCSD(T), which lacks that Ti case, is off by 6%, 16%, elevenfold, eightfold and 21%. Four more cases have no calculated rate. Nearly all the rates are of silanes and germanes, and none is of Mo, W, Ru, Rh or Ir, nor of an exchange between centres, a silylation, an addition to an oxo or a transfer of O."], "members": [{"member": "Nb(CH3)3Cl2 + CH3OH → Nb(CH3O)(CH3)3Cl + HCl", "ωB97M-V": 16.5, "PW6B95-D3(BJ)": 19.6, "PBE0-D3(BJ)": 14.1, "r²SCAN-D4": 5.0}, {"member": "Nb(CH3)3Cl2 + HCOOH → Nb(HCOO)(CH3)3Cl + HCl", "ωB97M-V": 1.4, "PW6B95-D3(BJ)": 7.1, "PBE0-D3(BJ)": 2.6, "r²SCAN-D4": -6.1}, {"member": "Nb(CH3)3Cl2 + HI → Nb(CH3)3ClI + HCl", "ωB97M-V": 55.7, "PW6B95-D3(BJ)": 47.0, "PBE0-D3(BJ)": 40.4, "r²SCAN-D4": 44.5}, {"member": "Nb(CH3)3Cl2 + Si2H6 → Nb(SiH3)(CH3)3Cl + SiH3Cl", "ωB97M-V": 162.1, "PW6B95-D3(BJ)": 144.8, "PBE0-D3(BJ)": 152.2, "r²SCAN-D4": 169.7}, {"member": "Nb(CH3)3Cl2 + Si2H6 → NbH(CH3)3Cl + SiH3SiH2Cl", "ωB97M-V": 98.3, "PW6B95-D3(BJ)": 89.0, "PBE0-D3(BJ)": 86.6, "r²SCAN-D4": 95.2}, {"member": "Nb(CH3)3Cl2 + SiH3N(CH3)2 → Nb(N(CH3)2)(CH3)3Cl + SiH3Cl", "ωB97M-V": 54.9, "PW6B95-D3(BJ)": 53.7, "PBE0-D3(BJ)": 57.2, "r²SCAN-D4": 63.2}, {"member": "Nb(CH3)3Cl2 + SiH4 → Nb(SiH3)(CH3)3Cl + HCl", "ωB97M-V": 168.7, "PW6B95-D3(BJ)": 162.7, "PBE0-D3(BJ)": 151.6, "r²SCAN-D4": 165.3}], "agreement": {"margin": 4.0, "all methods": {"on_each_member's_sign": {"agree": 6, "disagree": 1}, "on_each_pair's_order": {"agree": 19, "disagree": 1, "too_close_to_tell": 1}}, "PW6B95-D3(BJ) against ωB97M-V": {"on_each_member's_sign": {"agree": 6, "disagree": 0, "too_close_to_tell": 1}, "on_each_pair's_order": {"agree": 20, "disagree": 0, "too_close_to_tell": 1}, "mean_difference": -4.81, "mean_absolute_difference_as_percent_of_the_mean_size": 9.2, "mean_absolute_difference_in_changes_between_members_as_percent_of_their_mean_size": 12.1}, "PBE0-D3(BJ) against ωB97M-V": {"on_each_member's_sign": {"agree": 6, "disagree": 0, "too_close_to_tell": 1}, "on_each_pair's_order": {"agree": 19, "disagree": 0, "too_close_to_tell": 2}, "mean_difference": -7.56, "mean_absolute_difference_as_percent_of_the_mean_size": 10.7, "mean_absolute_difference_in_changes_between_members_as_percent_of_their_mean_size": 12.0}, "r²SCAN-D4 against ωB97M-V": {"on_each_member's_sign": {"agree": 6, "disagree": 0, "too_close_to_tell": 1}, "on_each_pair's_order": {"agree": 19, "disagree": 1, "too_close_to_tell": 1}, "mean_difference": -2.97, "mean_absolute_difference_as_percent_of_the_mean_size": 9.4, "mean_absolute_difference_in_changes_between_members_as_percent_of_their_mean_size": 12.1}}}]}